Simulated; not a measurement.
{"subject": "Diffusion of Ti along the Σ7 (0001) twist boundary of Ru (hcp)", "series": ["Solutes and the host's own atoms diffusing along the Σ7 (0001) twist boundary of Ru (hcp), in which the moving element changes", "Diffusion of Ti along grain boundaries of Ru (hcp), in which the boundary changes", "Diffusion of Ti along the Σ7 (0001) twist boundary of metals, in which the host changes"], "method": "Plane-wave PAW r²SCAN, at a cutoff of 450 eV, with no spin–orbit coupling, zero-point energy, tunnelling or entropy. The periodic cell has 252 sites and one defect, 12.4 Å from its images. Its size is fixed, as are the atoms at its second boundary, 12.9 Å away. The perfect crystal's cell has 96 sites, and meshes that are about as dense. A learned potential proposed the defect's forms and the hops between them, some of several atoms at once, within about 4.5 Å of the boundary. An optimiser of ours then relaxed on r²SCAN's forces the forms that might be lowest, and the forms and saddles of the lowest routes, aiming at 0.03 eV/Å, on 4 k-points and with a Gaussian smearing of 0.25 eV. Those runs had no spin. It passed by those of the host's hops that the potential, corrected by the case's DFT results, put about 0.3 eV or more under their route's top. Hops in which atoms pass from site to site in a ring round the cell were left out. Each relaxed hop was traced from end to end, in steps that move no atom by more than about 1 Å, so a short one may have no points but its ends and its top. No frequencies were calculated. Each energy is a single point on 20 k-points, with a search for lower electronic states, extrapolated from a smearing of 0.15 eV. There the program solves a few k-points and interpolates to the rest, and the search's trials take a coarser mesh. The other methods are such single points on r²SCAN's deciding structures, on 20 k-points, scaled to their own volume of Ru: PBEsol (360 eV, lengths × 0.9954) and RPBE (360 eV, lengths × 1.0116). Lengths, charges and moments are r²SCAN's. A route is a chain of hops that carries Ti on without end, at least partly along the named direction, and its migration barrier is its highest point over that defect's lowest form. A guest and its vacancy or extra atom travel together, within about half the cell's width, so routes on which they part are left out. Each activation energy counts from the lowest state in its own cell, so where the boundary binds the mover it can have a higher one than the crystal and still carry more. An activation energy adds the cost of forming that defect from the lowest state of Ti in the same cell, with the host's atoms taken from or given to the perfect crystal.", "known_errors": "In random cases without a gap, a second search, twice as hard and on another potential, changed the easiest direction's value by 0.03 eV on average (2% of the mean value), and by over 0.1 eV in 4 of 32, and the other direction's by 0.02 eV on average (1% of the mean value), and by over 0.1 eV in 3 of 32. In tests, mostly of metals' grain boundaries, a new search in a cell of about twice the area changed the easiest direction's value by 0.15 eV on average (8% of the mean value), and by over 0.1 eV in 7 of 12, and the other direction's by 0.13 eV on average (6% of the mean value), and by over 0.1 eV in 3 of 11. One ordered boundary or interface at 0 K isn't a real one, which is more disordered and has many routes.", "lab_check": "This sort missed its lab check, of activation energies in metals. Differences between guests in one metal were off by 0.41 eV, or 148% of their measured size. Differences between metals' self-diffusion were off by 0.50 eV, or 54% of their measured size. Most guests' measurements are of the triple product, which includes segregation, and were compared with the route's top over the guest in the perfect crystal. The median of three of our higher-energy boundaries stood for a polycrystal. Each was taken in its easiest direction, though a real polycrystal needs the harder ones too.", "clean_boundary": {"method": "r²SCAN", "crystal": "hcp", "sigma": 7, "disorientation_deg": 21.79, "energy_J_m2": 1.159, "excess_volume_A": 0.14, "work_of_separation_J_m2": 4.52, "roomiest_hole_radius_A": 1.98, "roomiest_hole_radius_in_the_bulk_A": 1.89, "repeat_in_coincidence_cells": 1, "found_by": "A search of 5,149 trials on interatomic potentials, ranked by the learned PET-MAD, varied the grains' slide, the boundary's number of atoms and its repeat, at the crystal's composition. r²SCAN relaxed the lowest candidates, and this is the lowest of those that ended soundly, or the simplest that ties with it. Another form lies within 3% of its energy."}, "in_the_perfect_crystal": [{"defect": "Ti on a site", "searched": {"PET-MAD": {"starts": 5, "forms": 1}, "r²SCAN": {"forms": 1}}, "forms": [{"form": "A", "Ti": {"neighbours_A": {"Ru": [2.66, 2.66, 2.66, 2.66, 2.66, 2.66, 2.72, 2.73, 2.73, 2.73, 2.73, 2.73]}, "next_atom_beyond_those_A": 3.77, "Voronoi_volume_A3": 13.8, "from_the_nearest_Ru_site_A": 0.0, "Bader_charge_e": 1.45}, "over_the_lowest_form_eV": {"r²SCAN": 0.0}}], "lowest_form_over_the_lowest_state_of_Ti_here_eV": {"r²SCAN": 0.0, "PBEsol": 0.0, "RPBE": 0.0}}, {"defect": "Ti in place of Ru, with one Ru vacancy", "searched": {"PET-MAD": {"starts": 40, "forms": 15, "paths": 51}, "r²SCAN": {"forms": 9, "paths": 2, "further_tops_looked_at": 6}}, "forms": [{"form": "A", "Ti": {"neighbours_A": {"Ru": [2.61, 2.61, 2.65, 2.65, 2.72, 2.72, 2.72, 2.75, 2.75, 2.78, 2.78]}, "next_atom_beyond_those_A": 3.67, "Voronoi_volume_A3": 15.2, "from_the_nearest_Ru_site_A": 0.13, "Bader_charge_e": 1.45}, "emptiest_Ru_site_before_it_was_emptied": {"neighbours_A": {"Ru": [2.64, 2.64, 2.64, 2.64, 2.64, 2.64, 2.7, 2.7, 2.7, 2.7, 2.7, 2.7]}, "next_atom_beyond_those_A": 3.78, "Voronoi_volume_A3": 13.5}, "nearest_atom_to_that_site_now_A": 2.51, "Ti_to_that_A": 2.51, "over_the_lowest_form_eV": {"r²SCAN": 0.0}}, {"form": "B", "Ti": {"neighbours_A": {"Ru": [2.62, 2.62, 2.65, 2.67, 2.67, 2.7, 2.71, 2.71, 2.76, 2.8, 2.87]}, "next_atom_beyond_those_A": 3.66, "Voronoi_volume_A3": 15.2, "from_the_nearest_Ru_site_A": 0.13, "Bader_charge_e": 1.44}, "emptiest_Ru_site_before_it_was_emptied": {"neighbours_A": {"Ru": [2.64, 2.64, 2.64, 2.64, 2.64, 2.64, 2.7, 2.7, 2.7, 2.7, 2.7, 2.7]}, "next_atom_beyond_those_A": 3.78, "Voronoi_volume_A3": 13.5}, "nearest_atom_to_that_site_now_A": 2.58, "Ti_to_that_A": 2.58, "over_the_lowest_form_eV": {"r²SCAN": 0.07}}, {"form": "C", "Ti": {"neighbours_A": {"Ru": [2.66, 2.66, 2.66, 2.66, 2.67, 2.67, 2.72, 2.72, 2.72, 2.72, 2.72, 2.73]}, "next_atom_beyond_those_A": 3.77, "Voronoi_volume_A3": 13.8, "from_the_nearest_Ru_site_A": 0.0, "Bader_charge_e": 1.46}, "emptiest_Ru_site_before_it_was_emptied": {"neighbours_A": {"Ru": [2.64, 2.64, 2.64, 2.64, 2.64, 2.64, 2.7, 2.7, 2.7, 2.7, 2.7, 2.7]}, "next_atom_beyond_those_A": 3.78, "Voronoi_volume_A3": 13.5}, "nearest_atom_to_that_site_now_A": 2.6, "Ti_to_that_A": 6.58, "over_the_lowest_form_eV": {"r²SCAN": 0.07}}, {"form": "D", "Ti": {"neighbours_A": {"Ru": [2.66, 2.66, 2.66, 2.66, 2.66, 2.66, 2.71, 2.71, 2.72, 2.72, 2.74, 2.74]}, "next_atom_beyond_those_A": 3.77, "Voronoi_volume_A3": 13.8, "from_the_nearest_Ru_site_A": 0.01, "Bader_charge_e": 1.45}, "emptiest_Ru_site_before_it_was_emptied": {"neighbours_A": {"Ru": [2.64, 2.64, 2.64, 2.64, 2.64, 2.64, 2.7, 2.7, 2.7, 2.7, 2.7, 2.7]}, "next_atom_beyond_those_A": 3.78, "Voronoi_volume_A3": 13.5}, "nearest_atom_to_that_site_now_A": 2.61, "Ti_to_that_A": 4.69, "over_the_lowest_form_eV": {"r²SCAN": 0.08}}], "lowest_form_over_the_lowest_state_of_Ti_here_eV": {"r²SCAN": 2.77, "PBEsol": 2.97, "RPBE": 2.6}, "main_hops": [{"hop": 1, "between_forms": ["A", "A"], "atoms_that_move_A": [["Ti", 2.38]], "Ti_at_the_top": {"neighbours_A": {"Ru": [2.43, 2.44, 2.44, 2.44]}, "next_atom_beyond_those_A": 2.99, "Voronoi_volume_A3": 17.2, "Bader_charge_e": 1.43}, "top_over_its_two_ends_eV": {"r²SCAN": [0.69, 0.69]}, "top_over_the_lowest_form_eV": {"r²SCAN": 0.69}}, {"hop": 2, "between_forms": ["A", "B"], "atoms_that_move_A": [["Ru", 2.65]], "Ru_at_the_top": {"neighbours_A": {"Ti": [2.38], "Ru": [2.44, 2.48, 2.5]}, "next_atom_beyond_those_A": 2.92, "Voronoi_volume_A3": 17.2, "Bader_charge_e": -0.14}, "top_over_its_two_ends_eV": {"r²SCAN": [2.29, 2.22]}, "top_over_the_lowest_form_eV": {"r²SCAN": 2.29}}], "lowest_route_in_any_direction": {"hops_in_a_repeat": 6, "repeat_A": 4.26, "highest_hop": 2, "migration_barrier_eV": {"r²SCAN": 2.29, "PBEsol": 2.35, "RPBE": 2.13}}}, {"defect": "Ti as an interstitial, or on a site beside an interstitial Ru atom", "not_calculated": "The learned potential put this defect's forms, and any routes that it found, over 1 eV above another's."}], "at_the_boundary": [{"defect": "Ti on a site", "searched": {"PET-MAD": {"starts": 22, "forms": 6}, "r²SCAN": {"forms": 3}}, "forms": [{"form": "A", "Ti": {"height_A": 1.07, "neighbours_A": {"Ru": [2.56, 2.67, 2.68, 2.68, 2.7, 2.71, 2.71, 2.72, 2.74, 2.77, 2.81, 3.08, 3.34]}, "next_atom_beyond_those_A": 3.75, "Voronoi_volume_A3": 14.3, "from_the_nearest_Ru_site_A": 0.1, "Bader_charge_e": 1.45}, "over_the_lowest_form_eV": {"r²SCAN": 0.0}}], "lowest_form_over_the_lowest_state_of_Ti_here_eV": {"r²SCAN": 0.0, "PBEsol": 0.0, "RPBE": 0.0}}, {"defect": "Ti in place of Ru, with one Ru vacancy", "searched": {"PET-MAD": {"starts": 192, "forms": 162, "paths": 283}, "r²SCAN": {"forms": 11, "paths": 9, "further_tops_looked_at": 3}}, "forms": [{"form": "A", "Ti": {"height_A": 0.03, "neighbours_A": {"Ru": [2.73, 2.75, 2.83, 2.84, 2.85, 2.87, 3.02, 3.04, 3.11, 3.13, 3.13, 3.16]}, "next_atom_beyond_those_A": 3.48, "Voronoi_volume_A3": 18.6, "from_the_nearest_Ru_site_A": 1.22, "Bader_charge_e": 1.5}, "emptiest_Ru_site_before_it_was_emptied": {"height_A": 1.19, "neighbours_A": {"Ru": [2.48, 2.58, 2.58, 2.63, 2.63, 2.65, 2.73, 2.75, 2.75, 2.75]}, "next_atom_beyond_those_A": 3.11, "Voronoi_volume_A3": 14.1}, "nearest_atom_to_that_site_now_A": 1.27, "Ti_to_that_A": 1.27, "over_the_lowest_form_eV": {"r²SCAN": 0.0}}, {"form": "B", "Ti": {"height_A": 1.06, "neighbours_A": {"Ru": [2.59, 2.67, 2.67, 2.67, 2.68, 2.7, 2.71, 2.73, 2.74, 2.77, 2.82, 3.07, 3.33]}, "next_atom_beyond_those_A": 3.76, "Voronoi_volume_A3": 14.3, "from_the_nearest_Ru_site_A": 0.12, "Bader_charge_e": 1.45}, "emptiest_Ru_site_before_it_was_emptied": {"height_A": 1.19, "neighbours_A": {"Ru": [2.48, 2.58, 2.58, 2.63, 2.63, 2.65, 2.73, 2.75, 2.75, 2.75]}, "next_atom_beyond_those_A": 3.11, "Voronoi_volume_A3": 14.1}, "nearest_atom_to_that_site_now_A": 2.34, "Ti_to_that_A": 6.42, "over_the_lowest_form_eV": {"r²SCAN": 0.45}}, {"form": "C", "Ti": {"height_A": 1.09, "neighbours_A": {"Ru": [2.54, 2.66, 2.67, 2.69, 2.69, 2.7, 2.7, 2.73, 2.75, 2.77, 2.81, 3.06]}, "next_atom_beyond_those_A": 3.41, "Voronoi_volume_A3": 14.2, "from_the_nearest_Ru_site_A": 0.07, "Bader_charge_e": 1.45}, "emptiest_Ru_site_before_it_was_emptied": {"height_A": 1.19, "neighbours_A": {"Ru": [2.48, 2.58, 2.58, 2.63, 2.63, 2.65, 2.73, 2.75, 2.75, 2.75]}, "next_atom_beyond_those_A": 3.11, "Voronoi_volume_A3": 14.1}, "nearest_atom_to_that_site_now_A": 2.34, "Ti_to_that_A": 4.76, "over_the_lowest_form_eV": {"r²SCAN": 0.55}}, {"form": "D", "Ti": {"height_A": 1.12, "neighbours_A": {"Ru": [2.55, 2.63, 2.64, 2.68, 2.69, 2.69, 2.7, 2.73, 2.79, 2.79]}, "next_atom_beyond_those_A": 3.07, "Voronoi_volume_A3": 15.1, "from_the_nearest_Ru_site_A": 0.05, "Bader_charge_e": 1.44}, "emptiest_Ru_site_before_it_was_emptied": {"height_A": 1.19, "neighbours_A": {"Ru": [2.48, 2.58, 2.58, 2.63, 2.63, 2.65, 2.73, 2.75, 2.75, 2.75]}, "next_atom_beyond_those_A": 3.11, "Voronoi_volume_A3": 14.1}, "nearest_atom_to_that_site_now_A": 2.33, "Ti_to_that_A": 2.78, "over_the_lowest_form_eV": {"r²SCAN": 0.55}}, {"form": "E", "Ti": {"height_A": 1.09, "neighbours_A": {"Ru": [2.41, 2.62, 2.64, 2.67, 2.71, 2.73, 2.76, 2.76, 2.79, 3.03]}, "next_atom_beyond_those_A": 3.19, "Voronoi_volume_A3": 15.4, "from_the_nearest_Ru_site_A": 0.1, "Bader_charge_e": 1.42}, "emptiest_Ru_site_before_it_was_emptied": {"height_A": 1.16, "neighbours_A": {"Ru": [2.6, 2.61, 2.62, 2.63, 2.65, 2.7, 2.7, 2.72, 2.73, 2.74, 2.75]}, "next_atom_beyond_those_A": 3.11, "Voronoi_volume_A3": 14.0}, "nearest_atom_to_that_site_now_A": 2.52, "Ti_to_that_A": 2.78, "over_the_lowest_form_eV": {"r²SCAN": 0.88}}], "lowest_form_over_the_lowest_state_of_Ti_here_eV": {"r²SCAN": 1.4, "PBEsol": 1.47, "RPBE": 1.26}, "main_hops": [{"hop": 1, "between_forms": ["D", "E"], "atoms_that_move_A": [["Ti", 2.81]], "Ti_at_the_top": {"height_A": 1.06, "neighbours_A": {"Ru": [2.41, 2.42, 2.49, 2.5]}, "next_atom_beyond_those_A": 2.84, "Voronoi_volume_A3": 17.3, "Bader_charge_e": 1.4}, "top_over_its_two_ends_eV": {"r²SCAN": [0.95, 0.62]}, "top_over_the_lowest_form_eV": {"r²SCAN": 1.5}}, {"hop": 2, "between_forms": ["D", "one that isn't listed"], "atoms_that_move_A": [["Ru", 2.81]], "Ru_at_the_top": {"height_A": 1.01, "neighbours_A": {"Ti": [2.42], "Ru": [2.45, 2.51, 2.59, 2.72, 2.86, 2.87, 3.0]}, "next_atom_beyond_those_A": 3.29, "Voronoi_volume_A3": 17.1, "Bader_charge_e": -0.18}, "top_over_the_lowest_form_eV": {"r²SCAN": 1.92}}, {"hop": 3, "between_forms": ["one that isn't listed", "one that isn't listed"], "atoms_that_move_A": [["Ru", 2.48]], "Ru_at_the_top": {"height_A": 0.93, "neighbours_A": {"Ru": [2.46, 2.47, 2.5, 2.58, 2.66, 2.73, 2.99, 3.1]}, "next_atom_beyond_those_A": 3.42, "Voronoi_volume_A3": 17.1, "Bader_charge_e": 0.02}, "top_over_the_lowest_form_eV": {"r²SCAN": 1.93}}, {"hop": 4, "between_forms": ["B", "C"], "atoms_that_move_A": [["Ru", 2.76]], "Ru_at_the_top": {"height_A": 0.89, "neighbours_A": {"Ru": [2.36, 2.49, 2.51, 2.54, 2.57]}, "next_atom_beyond_those_A": 2.99, "Voronoi_volume_A3": 16.9, "Bader_charge_e": 0.03}, "top_over_its_two_ends_eV": {"r²SCAN": [1.49, 1.39]}, "top_over_the_lowest_form_eV": {"r²SCAN": 1.94}}, {"hop": 5, "between_forms": ["one that isn't listed", "one that isn't listed"], "atoms_that_move_A": [["Ru", 2.69]], "Ru_at_the_top": {"height_A": 0.94, "neighbours_A": {"Ru": [2.43, 2.45, 2.55, 2.58, 2.65, 2.8, 2.89]}, "next_atom_beyond_those_A": 3.13, "Voronoi_volume_A3": 17.0, "Bader_charge_e": 0.0}, "top_over_the_lowest_form_eV": {"r²SCAN": 1.96}}], "lowest_route_along_[3-1-20]": {"hops_in_a_repeat": 14, "repeat_A": {"[3-1-20]": 6.2, "[-15-40]": 3.58}, "highest_hop": 5, "migration_barrier_eV": {"r²SCAN": 1.96, "PBEsol": 2.14, "RPBE": 1.89}}, "lowest_route_along_[-15-40]": {"hops_in_a_repeat": 14, "repeat_A": {"[3-1-20]": 6.2, "[-15-40]": 3.58}, "highest_hop": 5, "migration_barrier_eV": {"r²SCAN": 1.96, "PBEsol": 2.14, "RPBE": 1.89}}}, {"defect": "Ti as an interstitial, or on a site beside an interstitial Ru atom", "not_calculated": "The learned potential put this defect's forms, and any routes that it found, over 1 eV above another's."}], "result": {"in the perfect crystal": {"carried_in_r²SCAN_by": "Ti in place of Ru, with one Ru vacancy", "activation_energy_eV": {"r²SCAN": 5.06, "PBEsol": 5.33, "RPBE": 4.73}}, "along [3-1-20]": {"carried_in_r²SCAN_by": "Ti in place of Ru, with one Ru vacancy", "activation_energy_eV": {"r²SCAN": 3.36, "PBEsol": 3.61, "RPBE": 3.15}}, "along [-15-40]": {"carried_in_r²SCAN_by": "Ti in place of Ru, with one Ru vacancy", "activation_energy_eV": {"r²SCAN": 3.36, "PBEsol": 3.61, "RPBE": 3.15}}, "segregation_energy_eV_negative_if_bound": {"r²SCAN": -0.37, "PBEsol": -0.37, "RPBE": -0.34}, "easiest_top_over_the_lowest_state_in_the_perfect_crystal_eV": {"r²SCAN": 2.99, "PBEsol": 3.24, "RPBE": 2.81}, "easiest_direction_less_the_perfect_crystal_eV": {"r²SCAN": -1.7, "PBEsol": -1.71, "RPBE": -1.58}, "agreement": "The methods agree on the sign. In r²SCAN, PBEsol and RPBE the activation energy is lower along the boundary. They span 0.13 eV, or 8% of the largest.", "with_the_segregation_energy_counted": {"about": "That difference plus the segregation energy is the change in the activation energy of the flux of Ti, while it's dilute and in equilibrium with the perfect crystal. A strongly bound one soon fills its sites, and then gains less.", "easiest_direction_less_the_perfect_crystal_eV": {"r²SCAN": -2.07, "PBEsol": -2.09, "RPBE": -1.92}, "agreement": "The methods agree on the sign. In r²SCAN, PBEsol and RPBE that flux has a lower activation energy along the boundary. They span 0.17 eV, or 8% of the largest."}, "log10_rates": {"about": "The common logarithm of (kT/h) exp(−E/kT), per second, with that activation energy as E. The prefactor is assumed, and entropies and correlation are left out, so it may be off by a few powers of ten.", "at_100_C": {"easiest direction": {"r²SCAN": -32.5, "PBEsol": -35.9, "RPBE": -29.7, "spread": 6.2}, "perfect crystal": {"r²SCAN": -55.4, "PBEsol": -59.1, "RPBE": -51.0, "spread": 8.1}}, "at_400_C": {"easiest direction": {"r²SCAN": -12.0, "PBEsol": -13.9, "RPBE": -10.4, "spread": 3.5}, "perfect crystal": {"r²SCAN": -24.7, "PBEsol": -26.8, "RPBE": -22.3, "spread": 4.5}}}}, "structures": {"of": "Ti in place of Ru, with one Ru vacancy, at the boundary, relaxed in r²SCAN", "cell_A": [[12.3917, 0.0, 0.0], [-6.1959, 10.7316, 0.0], [0.0, 0.0, 25.8435]], "boundary_at_z_A": 12.92, "symbols": "Ru Ru Ru Ru Ru Ru Ru Ru Ru Ru Ru Ru Ru Ru Ru Ru Ru Ru Ru Ru Ru Ru Ru Ru Ru Ru Ru Ru Ru Ru Ru Ru Ru Ru Ru Ru Ru Ru Ru Ru Ru Ru Ru Ru Ru Ru Ru Ru Ru Ru Ru Ru Ru Ru Ru Ru Ru Ru Ru Ru Ru Ru Ru Ru Ru Ru Ru Ru Ru Ru Ru Ru Ru Ru Ru Ru Ru Ru Ru Ru Ru Ru Ru Ru Ru Ru Ru Ru Ru Ru Ru Ru Ru Ru Ru Ru Ru Ru Ru Ru Ru Ru Ru Ru Ru Ru Ru Ru Ru Ru Ru Ru Ru Ru Ru Ru Ru Ru Ru Ru Ru Ru Ru Ru Ru Ru Ru Ru Ru Ru Ru Ru Ru Ru Ru Ru Ru Ru Ru Ru Ru Ru Ru Ru Ru Ru Ru Ru Ru Ru Ru Ru Ru Ru Ru Ru Ru Ru Ru Ru Ru Ru Ru Ru Ru Ru Ru Ru Ru Ru Ru Ru Ru Ru Ru Ru Ru Ru Ru Ru Ru Ru Ru Ru Ru Ru Ru Ru Ru Ru Ru Ru Ru Ru Ru Ru Ru Ru Ru Ru Ru Ru Ru Ru Ru Ru Ru Ru Ru Ru Ru Ru Ru Ru Ru Ru Ru Ru Ru Ru Ru Ru Ru Ru Ru Ru Ru Ru Ru Ru Ru Ru Ru Ru Ru Ru Ru Ru Ru Ru Ru Ru Ru Ru Ru Ru Ru Ru Ru Ru Ti", "lowest_form_A": [[2.06, 3.58, 1.09], [-0.6, 4.1, 1.16], [-2.34, 2.05, 1.16], [-3.25, 4.58, 1.16], [0.36, 1.55, 1.19], [1.16, 6.06, 1.19], [4.67, 3.12, 1.19], [-4.67, 3.12, 24.66], [-0.36, 1.55, 24.66], [-1.16, 6.06, 24.66], [2.34, 2.05, 24.69], [3.25, 4.58, 24.69], [0.6, 4.1, 24.69], [-2.06, 3.58, 24.75], [8.26, 7.15, 1.09], [5.6, 7.68, 1.16], [3.85, 5.62, 1.16], [2.94, 8.16, 1.16], [6.56, 5.12, 1.19], [7.35, 9.64, 1.19], [10.87, 6.7, 1.19], [1.52, 6.7, 24.66], [5.83, 5.12, 24.66], [5.04, 9.64, 24.66], [8.54, 5.62, 24.69], [9.45, 8.16, 24.69], [6.8, 7.68, 24.69], [4.13, 7.15, 24.75], [2.06, 10.73, 1.09], [-0.6, 11.26, 1.16], [-2.34, 9.2, 1.16], [-3.25, 11.74, 1.16], [0.36, 8.7, 1.19], [1.16, 13.22, 1.19], [4.67, 10.27, 1.19], [-4.67, 10.27, 24.66], [-0.36, 8.7, 24.66], [-1.16, 13.22, 24.66], [2.34, 9.2, 24.69], [3.25, 11.74, 24.69], [0.6, 11.26, 24.69], [-2.06, 10.73, 24.75], [-4.7, 4.07, 3.26], [-1.16, 1.04, 3.26], [-0.3, 5.62, 3.27], [3.25, 2.55, 3.26], [0.6, 3.08, 3.26], [2.38, 5.11, 3.26], [-2.05, 3.58, 3.3], [2.09, 3.58, 5.38], [-2.34, 2.05, 5.39], [-0.57, 4.09, 5.38], [-3.21, 4.6, 5.4], [0.33, 1.53, 5.39], [1.2, 6.13, 5.4], [4.74, 3.07, 5.39], [-0.26, 5.62, 7.55], [-1.14, 1.03, 7.53], [-4.67, 4.09, 7.54], [2.4, 5.11, 7.54], [0.62, 3.07, 7.55], [3.28, 2.56, 7.54], [-2.02, 3.58, 7.57], [2.11, 3.58, 9.63], [-3.17, 4.61, 9.69], [-0.53, 4.12, 9.69], [-2.31, 2.05, 9.68], [4.76, 3.08, 9.66], [1.2, 6.11, 9.68], [0.36, 1.54, 9.66], [-1.09, 1.09, 11.74], [-4.61, 4.03, 11.74], [0.66, 3.04, 11.78], [2.43, 5.1, 11.74], [3.31, 2.6, 11.76], [-2.03, 3.58, 11.85], [2.03, 3.58, 14.0], [-2.43, 5.1, 14.11], [-3.31, 2.59, 14.08], [-0.66, 3.04, 14.06], [4.61, 4.03, 14.1], [1.09, 1.09, 14.11], [-0.36, 1.54, 16.18], [-1.2, 6.11, 16.17], [-4.76, 3.08, 16.18], [3.17, 4.61, 16.16], [0.53, 4.12, 16.15], [2.31, 2.05, 16.17], [-2.11, 3.57, 16.22], [2.02, 3.58, 18.27], [-3.28, 2.56, 18.3], [-0.62, 3.07, 18.3], [-2.4, 5.11, 18.3], [1.14, 1.03, 18.31], [0.26, 5.62, 18.29], [4.67, 4.08, 18.3], [-1.2, 6.12, 20.45], [-0.33, 1.53, 20.45], [-4.74, 3.07, 20.45], [3.21, 4.6, 20.44], [0.57, 4.09, 20.46], [2.34, 2.05, 20.46], [-2.09, 3.58, 20.46], [2.05, 3.58, 22.54], [-3.25, 2.55, 22.58], [-0.6, 3.08, 22.59], [-2.38, 5.11, 22.59], [0.3, 5.62, 22.58], [1.16, 1.04, 22.59], [4.69, 4.07, 22.58], [1.5, 7.65, 3.26], [5.04, 4.62, 3.26], [5.89, 9.2, 3.26], [9.45, 6.13, 3.26], [6.8, 6.65, 3.26], [8.58, 8.68, 3.26], [4.14, 7.15, 3.3], [8.29, 7.15, 5.37], [3.86, 5.62, 5.38], [5.63, 7.66, 5.38], [2.98, 8.18, 5.38], [6.53, 5.11, 5.39], [7.4, 9.7, 5.39], [10.94, 6.65, 5.4], [5.94, 9.2, 7.53], [5.06, 4.6, 7.53], [1.52, 7.66, 7.53], [8.6, 8.68, 7.55], [6.83, 6.64, 7.55], [9.49, 6.14, 7.55], [4.17, 7.16, 7.56], [8.32, 7.15, 9.64], [3.02, 8.19, 9.65], [5.66, 7.65, 9.66], [3.89, 5.63, 9.65], [11.0, 6.63, 9.72], [7.42, 9.7, 9.67], [6.56, 5.11, 9.67], [5.9, 9.19, 11.73], [5.09, 4.67, 11.74], [1.59, 7.61, 11.73], [6.87, 6.62, 11.78], [8.59, 8.69, 11.76], [9.52, 6.15, 11.8], [4.16, 7.15, 11.82], [8.23, 7.15, 14.02], [3.8, 8.69, 14.08], [2.88, 6.14, 14.05], [5.52, 6.62, 14.06], [10.8, 7.61, 14.11], [6.49, 9.19, 14.12], [7.3, 4.67, 14.1], [5.83, 5.11, 16.18], [4.97, 9.7, 16.18], [1.4, 6.63, 16.13], [9.37, 8.19, 16.19], [6.73, 7.65, 16.18], [8.5, 5.63, 16.19], [4.08, 7.15, 16.21], [8.22, 7.16, 18.29], [2.9, 6.14, 18.29], [5.56, 6.64, 18.3], [3.79, 8.68, 18.29], [7.33, 4.6, 18.31], [6.46, 9.2, 18.31], [10.87, 7.65, 18.31], [4.99, 9.7, 20.45], [5.87, 5.11, 20.45], [1.45, 6.65, 20.44], [9.41, 8.18, 20.46], [6.76, 7.66, 20.46], [8.53, 5.62, 20.46], [4.1, 7.15, 20.48], [8.25, 7.15, 22.54], [2.94, 6.12, 22.59], [5.59, 6.65, 22.59], [3.81, 8.68, 22.58], [6.5, 9.2, 22.59], [7.35, 4.62, 22.59], [10.89, 7.65, 22.59], [-4.7, 11.23, 3.26], [-1.16, 8.19, 3.26], [-0.3, 12.78, 3.26], [3.25, 9.7, 3.26], [0.6, 10.23, 3.26], [2.38, 12.26, 3.26], [-2.05, 10.73, 3.3], [2.09, 10.73, 5.37], [-2.33, 9.2, 5.39], [-0.57, 11.24, 5.38], [-3.22, 11.75, 5.38], [0.33, 8.69, 5.41], [1.2, 13.28, 5.4], [4.74, 10.23, 5.39], [-0.26, 12.78, 7.53], [-1.14, 8.17, 7.55], [-4.68, 11.24, 7.53], [2.4, 12.26, 7.55], [0.63, 10.22, 7.55], [3.28, 9.71, 7.54], [-2.03, 10.73, 7.56], [2.11, 10.73, 9.63], [-3.18, 11.76, 9.67], [-0.54, 11.23, 9.66], [-2.31, 9.2, 9.68], [4.76, 10.24, 9.67], [1.23, 13.27, 9.67], [0.37, 8.68, 9.68], [-0.29, 12.76, 11.73], [-1.09, 8.24, 11.78], [-4.62, 11.2, 11.74], [0.64, 10.21, 11.77], [2.43, 12.28, 11.76], [3.3, 9.72, 11.77], [-2.01, 10.7, 11.83], [2.01, 10.7, 14.01], [-2.42, 12.28, 14.08], [-3.3, 9.72, 14.08], [-0.64, 10.2, 14.08], [4.62, 11.2, 14.11], [0.29, 12.76, 14.12], [1.08, 8.24, 14.07], [-0.37, 8.68, 16.17], [-1.23, 13.27, 16.17], [-4.76, 10.24, 16.18], [3.18, 11.76, 16.18], [0.54, 11.23, 16.18], [2.31, 9.2, 16.16], [-2.11, 10.73, 16.22], [2.02, 10.73, 18.28], [-3.28, 9.71, 18.3], [-0.63, 10.22, 18.3], [-2.4, 12.26, 18.3], [1.14, 8.17, 18.3], [0.26, 12.78, 18.31], [4.68, 11.24, 18.31], [-1.2, 13.28, 20.45], [-0.32, 8.68, 20.43], [-4.74, 10.23, 20.45], [3.22, 11.75, 20.46], [0.57, 11.24, 20.46], [2.33, 9.2, 20.46], [-2.09, 10.73, 20.48], [2.05, 10.73, 22.54], [-3.25, 9.7, 22.59], [-0.6, 10.23, 22.58], [-2.38, 12.26, 22.58], [0.3, 12.77, 22.59], [1.16, 8.19, 22.59], [4.7, 11.23, 22.59], [0.0, 5.55, 12.95]], "top_of_the_easiest_route_A": [[2.06, 3.58, 1.09], [-0.6, 4.1, 1.16], [-2.34, 2.05, 1.16], [-3.25, 4.58, 1.16], [0.36, 1.55, 1.19], [1.16, 6.06, 1.19], [4.67, 3.12, 1.19], [-4.67, 3.12, 24.66], [-0.36, 1.55, 24.66], [-1.16, 6.06, 24.66], [2.34, 2.05, 24.69], [3.25, 4.58, 24.69], [0.6, 4.1, 24.69], [-2.06, 3.58, 24.75], [8.26, 7.15, 1.09], [5.6, 7.68, 1.16], [3.85, 5.62, 1.16], [2.94, 8.16, 1.16], [6.56, 5.12, 1.19], [7.35, 9.64, 1.19], [10.87, 6.7, 1.19], [1.52, 6.7, 24.66], [5.83, 5.12, 24.66], [5.04, 9.64, 24.66], [8.54, 5.62, 24.69], [9.45, 8.16, 24.69], [6.8, 7.68, 24.69], [4.13, 7.15, 24.75], [2.06, 10.73, 1.09], [-0.6, 11.26, 1.16], [-2.34, 9.2, 1.16], [-3.25, 11.74, 1.16], [0.36, 8.7, 1.19], [1.16, 13.22, 1.19], [4.67, 10.27, 1.19], [-4.67, 10.27, 24.66], [-0.36, 8.7, 24.66], [-1.16, 13.22, 24.66], [2.34, 9.2, 24.69], [3.25, 11.74, 24.69], [0.6, 11.26, 24.69], [-2.06, 10.73, 24.75], [-4.72, 4.07, 3.26], [-1.19, 1.04, 3.26], [-0.33, 5.62, 3.26], [3.22, 2.55, 3.25], [0.58, 3.07, 3.27], [2.35, 5.1, 3.26], [-2.08, 3.58, 3.3], [2.04, 3.57, 5.39], [-2.39, 2.04, 5.39], [-0.62, 4.08, 5.4], [-3.28, 4.59, 5.38], [0.27, 1.53, 5.39], [1.14, 6.12, 5.4], [4.69, 3.06, 5.41], [-0.33, 5.62, 7.54], [-1.23, 1.02, 7.52], [-4.78, 4.08, 7.55], [2.31, 5.11, 7.54], [0.55, 3.06, 7.57], [3.2, 2.53, 7.54], [-2.12, 3.56, 7.56], [2.04, 3.6, 9.64], [-3.31, 4.59, 9.66], [-0.66, 4.08, 9.67], [-2.42, 2.04, 9.68], [4.62, 3.08, 9.72], [1.12, 6.05, 9.69], [0.26, 1.53, 9.66], [-0.52, 5.64, 11.8], [-1.2, 1.11, 11.76], [-4.74, 4.02, 11.76], [3.81, 4.68, 11.98], [3.14, 2.33, 11.78], [-2.2, 3.58, 11.82], [2.2, 3.6, 14.0], [-2.28, 5.12, 14.06], [-3.2, 2.57, 14.08], [-0.57, 3.05, 14.05], [4.87, 4.09, 14.08], [0.44, 5.62, 14.06], [1.23, 1.11, 14.08], [-0.24, 1.54, 16.17], [-1.1, 6.12, 16.17], [-4.65, 3.1, 16.18], [3.31, 4.62, 16.16], [0.66, 4.09, 16.14], [2.44, 2.08, 16.15], [-2.0, 3.59, 16.21], [2.12, 3.59, 18.27], [-3.2, 2.56, 18.3], [-0.54, 3.08, 18.29], [-2.31, 5.12, 18.3], [1.23, 1.04, 18.3], [0.35, 5.62, 18.31], [4.76, 4.1, 18.31], [-1.15, 6.13, 20.45], [-0.27, 1.54, 20.44], [-4.69, 3.08, 20.45], [3.27, 4.61, 20.46], [0.62, 4.09, 20.45], [2.39, 2.05, 20.45], [-2.03, 3.58, 20.48], [2.08, 3.58, 22.54], [-3.22, 2.56, 22.59], [-0.57, 3.08, 22.58], [-2.35, 5.11, 22.58], [0.33, 5.62, 22.59], [1.18, 1.04, 22.59], [4.72, 4.08, 22.58], [1.47, 7.64, 3.25], [5.01, 4.61, 3.26], [5.86, 9.19, 3.26], [9.42, 6.13, 3.26], [6.77, 6.65, 3.25], [8.55, 8.68, 3.26], [4.11, 7.15, 3.3], [8.23, 7.15, 5.36], [3.81, 5.62, 5.38], [5.58, 7.66, 5.39], [2.92, 8.17, 5.39], [6.47, 5.1, 5.39], [7.34, 9.7, 5.39], [10.88, 6.64, 5.39], [5.84, 9.19, 7.53], [4.97, 4.6, 7.55], [1.43, 7.64, 7.54], [8.51, 8.67, 7.53], [6.73, 6.62, 7.54], [9.39, 6.12, 7.54], [4.08, 7.16, 7.53], [8.19, 7.14, 9.62], [2.89, 8.16, 9.68], [5.55, 7.63, 9.67], [3.77, 5.62, 9.6], [10.84, 6.65, 9.65], [7.29, 9.66, 9.64], [6.4, 5.07, 9.72], [5.74, 9.16, 11.74], [1.44, 7.57, 11.75], [6.7, 6.6, 11.78], [8.42, 8.64, 11.78], [9.37, 6.12, 11.74], [4.06, 7.24, 11.82], [8.31, 7.18, 14.02], [3.92, 8.71, 14.06], [2.99, 6.19, 14.0], [5.67, 6.67, 14.1], [10.96, 7.64, 14.11], [6.64, 9.21, 14.09], [7.44, 4.69, 14.11], [5.96, 5.14, 16.19], [5.08, 9.7, 16.18], [1.54, 6.66, 16.18], [9.49, 8.19, 16.17], [6.85, 7.68, 16.18], [8.63, 5.64, 16.19], [4.16, 7.16, 16.18], [8.31, 7.17, 18.29], [3.0, 6.14, 18.29], [5.64, 6.66, 18.3], [3.88, 8.69, 18.3], [7.42, 4.62, 18.32], [6.54, 9.21, 18.31], [10.96, 7.66, 18.31], [5.05, 9.71, 20.45], [5.92, 5.12, 20.45], [1.51, 6.66, 20.45], [9.47, 8.18, 20.46], [6.82, 7.67, 20.46], [8.59, 5.63, 20.46], [4.16, 7.16, 20.47], [8.28, 7.16, 22.54], [2.97, 6.13, 22.58], [5.62, 6.66, 22.59], [3.84, 8.68, 22.59], [6.52, 9.2, 22.59], [7.38, 4.62, 22.59], [10.92, 7.65, 22.59], [-4.72, 11.22, 3.25], [-1.19, 8.19, 3.26], [-0.33, 12.77, 3.26], [3.22, 9.7, 3.26], [0.57, 10.23, 3.26], [2.35, 12.26, 3.26], [-2.08, 10.73, 3.3], [2.04, 10.73, 5.37], [-2.39, 9.19, 5.38], [-0.62, 11.24, 5.38], [-3.28, 11.75, 5.39], [0.27, 8.68, 5.4], [1.14, 13.28, 5.41], [4.69, 10.22, 5.39], [-0.36, 12.77, 7.54], [-1.23, 8.17, 7.53], [-4.77, 11.23, 7.52], [2.31, 12.26, 7.55], [0.55, 10.21, 7.54], [3.19, 9.7, 7.55], [-2.11, 10.72, 7.56], [2.01, 10.73, 9.63], [-3.31, 11.7, 9.66], [-0.65, 11.21, 9.66], [-2.44, 9.18, 9.65], [4.66, 10.23, 9.67], [1.1, 13.26, 9.68], [0.25, 8.67, 9.66], [-0.45, 12.73, 11.76], [-1.24, 8.2, 11.71], [-4.76, 11.12, 11.73], [0.55, 10.16, 11.75], [2.26, 12.26, 11.78], [3.2, 9.72, 11.76], [-2.1, 10.69, 11.83], [2.11, 10.75, 14.02], [-2.25, 12.26, 14.06], [-3.19, 9.72, 14.07], [-0.53, 10.22, 14.09], [4.74, 11.22, 14.12], [0.42, 12.79, 14.1], [1.24, 8.24, 14.12], [-0.25, 8.7, 16.18], [-1.1, 13.29, 16.18], [-4.65, 10.26, 16.16], [3.29, 11.76, 16.18], [0.64, 11.25, 16.17], [2.43, 9.22, 16.19], [-2.01, 10.74, 16.22], [2.11, 10.74, 18.28], [-3.2, 9.72, 18.3], [-0.55, 10.23, 18.3], [-2.32, 12.28, 18.3], [1.23, 8.18, 18.31], [0.35, 12.79, 18.31], [4.76, 11.25, 18.31], [-1.14, 13.29, 20.45], [-0.27, 8.69, 20.45], [-4.69, 10.24, 20.45], [3.27, 11.76, 20.46], [0.62, 11.25, 20.46], [2.39, 9.21, 20.46], [-2.04, 10.74, 20.48], [2.08, 10.73, 22.54], [-3.22, 9.71, 22.59], [-0.58, 10.23, 22.59], [-2.36, 12.26, 22.58], [0.33, 12.78, 22.59], [1.18, 8.2, 22.59], [4.72, 11.23, 22.59], [0.7, 3.31, 11.84]]}, "run_times": ["search for forms and paths on the learned potential PET-MAD, 15 runs (95 to 252 atoms): 2 to 3,744 s each on 8 vCPUs (AMD EPYC, Intel Xeon).", "search for forms and paths on the learned potential PET-MAD, 2 runs (251 to 253 atoms): 2,213 to 7,551 s each on 16 vCPUs (Intel Xeon).", "force constants on the learned potential PET-MAD, from which DFT's optimiser starts, 9 runs (251 to 252 atoms): 83 to 425 s each on 8 vCPUs (AMD EPYC, Intel Xeon).", "r²SCAN relaxations of forms, paths and saddles in the DFT code, 12 runs (251 to 252 atoms): 16 to 114 s each on one H100.", "r²SCAN single point, with a search for lower electronic states, in the DFT code, 11 runs (251 to 252 atoms): 89 to 137 s each on one H100.", "PBEsol stresses of the perfect crystal, for its lattice, in the DFT code (2 atoms): 13 s on 16 vCPUs (AMD EPYC).", "PBEsol single point, with a search for lower electronic states, in the DFT code, 4 runs (251 to 252 atoms): 44 to 46 s each on one H100.", "RPBE stresses of the perfect crystal, for its lattice, in the DFT code (2 atoms): 13 s on 16 vCPUs (AMD EPYC).", "RPBE single point, with a search for lower electronic states, in the DFT code, 4 runs (251 to 252 atoms): 45 to 54 s each on one H100.", "r²SCAN single point, with a search for lower electronic states, in the DFT code (252 atoms): 91 s on one H200.", "PBEsol single point, with a search for lower electronic states, in the DFT code (252 atoms): 43 s on one H200.", "RPBE single point, with a search for lower electronic states, in the DFT code (252 atoms): 50 s on one H200.", "r²SCAN relaxations of forms, paths and saddles in the DFT code, 9 runs (95 to 96 atoms): 154 to 900 s each on 8 vCPUs (AMD EPYC).", "r²SCAN single point, with a search for lower electronic states, in the DFT code, 8 runs (95 to 96 atoms): 522 to 679 s each on 8 vCPUs (AMD EPYC).", "PBEsol single point, with a search for lower electronic states, in the DFT code, 4 runs (95 to 96 atoms): 238 to 292 s each on 8 vCPUs (AMD EPYC).", "RPBE single point, with a search for lower electronic states, in the DFT code, 4 runs (95 to 96 atoms): 251 to 328 s each on 8 vCPUs (AMD EPYC)."]}